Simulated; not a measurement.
{"material": "I4/mmm BaO₂(001) on P-3m1 ZrSe₂(0001)", "family": "junctions of semiconductors and insulators", "design": {"substrate": "ZrSe2", "film": "BaO2", "fit": 1}, "method": "One abrupt interface between two stoichiometric slabs in vacuum, at 0 K, with the film strained to the substrate. Indices are on the axes of each space group's standard setting. Each crystal was relaxed beforehand in r²SCAN+rVV10 in VASP. The learned potential PET-MAD ranked its faces and endings, and with D3 chose the arrangement, and but for magnetic metals and some other magnets set the film's thinning and inner displacements and each slab's far face, which DFT holds as they are. r²SCAN+rVV10 in our DFT code (PAW, 480 eV, dipole correction) relaxed up to 6 Å on each side of the interface, and the same atoms of each slab alone, for up to three pairs of endings. The values are those of the pair with the highest work of separation less the cost of its two cuts, which is the potential's less what the bare slabs gain in DFT. Band edges are those of the unstrained bulk crystals in HSE06, plus any spin–orbit shift from r²SCAN in VASP, lined up by the atoms' potentials in each slab's middle, and followed to the interface along any field there.", "check_against_measurements": {"summary": "The valence offsets were compared with published measurements on 103 pairs, whatever face was measured, and the conduction offsets on 40, many of them derived from measured gaps. They were 0.91 and 0.93 eV off (root mean square). Half of the valence offsets were within 0.38 eV, but 19 missed by over 1 eV, and the worst by 3.9 eV. Sorted afterwards, those with a face that is said to be made neutral by a partly filled plane, or with a warning of a field, did no better than predicting no change, and those with a gap of over 6 eV were about 1.2 eV off. The work and the dipole are unchecked. About a fifth of the library was added after this comparison: most of its magnets, ordered alloys and semimetals, every crystal of over 24 atoms, and those with Pr, Nd or a noble gas.", "properties": {"valence offset": {"bar": "missed, with a mean error in a change of 0.92 eV, against a bar of 0.35 and 1.76 for predicting no change", "least_change_taken_as_resolved": "0.95 eV"}, "conduction offset": {"bar": "missed, with a mean error in a change of 0.70 eV, against a bar of 0.35 and 1.42 for predicting no change", "least_change_taken_as_resolved": "0.95 eV"}}}, "known_limit": "Our DFT code often warns that a k-mesh, which is shifted off Γ, lacks the crystal's symmetry. For 107 bulk crystals with that warning, the HSE06 gaps were within 0.1 eV of VASP's. Its effect on the slabs is untested.", "warnings": ["Nothing tests how far the two crystals would react in time, or whether this interface could be grown. Other faces, endings or oxygen contents can give very different values."], "substrate": {"formula": "ZrSe2", "space_group": "P-3m1", "lattice_lengths_A": [3.796, 3.796, 6.192], "face": "(0001)", "cells_in_the_ending": 1, "outer_planes_before_relaxing": "Se, Zr at 1.6 Å", "on_the_relaxed_bare_face": "each element's outermost atom lies at a depth of 0.0 Å for Se and 1.6 Å for Zr", "hse06_gap_eV": 0.85, "r2scan_rvv10_gap_without_spin_orbit_coupling_eV": 0.6, "spin_orbit_coupling_included": true, "bare_ionisation_energy_eV": 5.94, "bare_electron_affinity_eV": 5.1}, "film": {"formula": "BaO2", "space_group": "I4/mmm", "lattice_lengths_A": [3.79, 3.79, 6.813], "face": "(001)", "cells_in_the_ending": 1, "outer_planes_before_relaxing": "O, Ba at 0.7 Å, O at 1.5 Å", "on_the_relaxed_bare_face": "each element's outermost atom lies at a depth of 0.0 Å for O and 0.8 Å for Ba", "note": "The lattice lengths are the unstrained crystal's, and the bare levels the strained film's.", "hse06_gap_eV": 3.86, "r2scan_rvv10_gap_without_spin_orbit_coupling_eV": 2.68, "spin_orbit_coupling_included": true, "bare_ionisation_energy_eV": 5.59, "bare_electron_affinity_eV": 1.73}, "fit": "5 cells of BaO₂(001) on 6 of ZrSe₂(0001), with [100] along [11-20], in 74.9 Å² and 162 atoms; the film is strained by +4.1% and +0.1% in the plane and −0.7% along its normal", "values": {"valence_offset_eV": -0.46, "conduction_offset_eV": 2.55, "work_of_separation_J_per_m2": 0.37, "shortest_distance_across_A": 2.92, "interface_dipole_eV": -0.82, "alignment": "straddling (type I), with the lower conduction edge in ZrSe₂ and the higher valence edge in ZrSe₂"}, "standard_errors": {}, "definitions": {"valence_offset_eV": "The film's valence edge less the substrate's.", "conduction_offset_eV": "The film's conduction edge less the substrate's.", "work_of_separation_J_per_m2": "The energy to part the interface into two relaxed slabs, with the film still strained.", "shortest_distance_across_A": "The shortest distance between an atom of the substrate and one of the film.", "interface_dipole_eV": "How far joining raises the film's levels against the substrate's, from where a common vacuum level puts them."}, "search": ["the learned potential PET-MAD, with D3's dispersion, relaxed 32 placings, and has a work of separation of 0.45 J/m² for this one", "ZrSe₂ ends, before relaxing and in one cell of its face, in Se, Zr at 1.6 Å", "BaO₂ ends, before relaxing and in one cell of its face, in O, Ba at 0.7 Å, O at 1.5 Å"], "other_endings": [], "bonding": "shortest distance across 2.92 Å (O–Se, the film's atom first); contacts within 1.17 times their covalent radii and 0.7 Å of both atoms' shortest: Ba–Se 5.3 per nm² at 3.54–3.71 Å", "structure": {"cell_A": [[3.796, 0.0, 0.0], [0.0, 19.724, 0.0], [0.0, 0.0, 56.0]], "symbols": "Se Zr Se Se Zr Se Se Zr Se Se Zr Se Se Zr Se Se Zr Se Se Zr Se Se Zr Se Se Zr Se Se Zr Se Se Zr Se Se Zr Se Se Zr Se Se Zr Se Se Zr Se Se Zr Se Se Zr Se Se Zr Se Se Zr Se Se Zr Se Se Zr Se Se Zr Se Se Zr Se Se Zr Se O Ba O O Ba O O Ba O O Ba O O Ba O O Ba O O Ba O O Ba O O Ba O O Ba O O Ba O O Ba O O Ba O O Ba O O Ba O O Ba O O Ba O O Ba O O Ba O O Ba O O Ba O O Ba O O Ba O O Ba O O Ba O O Ba O O Ba O O Ba O O Ba O O Ba O", "substrate_atoms": 72, "positions_from_the_learned_potential_A": [[1.9, 1.1, 6.66], [3.79, 19.72, 8.22], [3.79, 2.19, 9.78], [1.9, 1.1, 12.8], [0.0, 0.0, 14.37], [3.8, 2.19, 15.93], [1.9, 1.1, 18.99], [0.0, 0.0, 20.56], [3.8, 2.19, 22.13], [1.91, 1.1, 25.08], [0.0, 0.01, 26.63], [0.03, 2.19, 28.2], [0.0, 4.38, 6.66], [1.89, 3.28, 8.22], [1.9, 5.48, 9.78], [3.8, 4.38, 12.8], [1.9, 3.29, 14.37], [1.9, 5.48, 15.93], [3.8, 4.38, 18.99], [1.9, 3.29, 20.56], [1.9, 5.48, 22.13], [0.02, 4.4, 25.11], [1.92, 3.27, 26.64], [1.91, 5.44, 28.26], [1.9, 7.67, 6.66], [3.79, 6.57, 8.22], [3.79, 8.77, 9.78], [1.9, 7.67, 12.8], [-0.0, 6.57, 14.37], [3.8, 8.77, 15.93], [1.9, 7.67, 18.99], [-0.0, 6.57, 20.56], [3.8, 8.77, 22.13], [1.91, 7.68, 25.18], [0.0, 6.55, 26.71], [0.01, 8.75, 28.31], [0.0, 10.96, 6.66], [1.89, 9.85, 8.22], [1.9, 12.05, 9.78], [-0.0, 10.96, 12.8], [1.9, 9.86, 14.37], [1.9, 12.05, 15.93], [-0.0, 10.96, 18.99], [1.9, 9.86, 20.56], [1.9, 12.05, 22.13], [0.01, 10.96, 25.19], [1.91, 9.86, 26.74], [1.91, 12.07, 28.31], [1.9, 14.24, 6.66], [3.79, 13.14, 8.22], [3.79, 15.34, 9.78], [1.9, 14.25, 12.8], [-0.0, 13.15, 14.37], [-0.0, 15.34, 15.93], [1.9, 14.25, 18.99], [-0.0, 13.15, 20.56], [-0.0, 15.34, 22.13], [1.91, 14.24, 25.16], [0.01, 13.17, 26.73], [0.02, 15.38, 28.27], [0.0, 17.53, 6.66], [1.89, 16.43, 8.22], [1.9, 18.63, 9.78], [3.8, 17.53, 12.8], [1.9, 16.44, 14.37], [1.9, 18.63, 15.93], [3.8, 17.53, 18.99], [1.9, 16.44, 20.56], [1.9, 18.63, 22.13], [0.01, 17.52, 25.11], [1.91, 16.46, 26.68], [1.9, 18.66, 28.22], [1.08, 0.45, 49.34], [2.98, 2.41, 48.58], [1.08, 4.4, 47.85], [2.98, 2.43, 45.98], [1.08, 4.39, 45.23], [2.99, 2.43, 44.5], [1.09, 0.46, 42.61], [2.99, 2.43, 41.86], [1.09, 4.4, 41.12], [2.99, 2.43, 39.22], [1.09, 4.4, 38.48], [2.99, 2.43, 37.73], [1.09, 0.46, 35.84], [2.98, 2.42, 35.07], [1.08, 4.4, 34.37], [2.94, 2.43, 32.53], [1.07, 4.39, 31.68], [2.96, 2.42, 31.04], [1.08, 16.23, 49.34], [2.98, 18.19, 48.58], [1.08, 0.45, 47.85], [2.98, 18.21, 45.98], [1.08, 0.45, 45.23], [2.99, 18.21, 44.5], [1.09, 16.23, 42.61], [2.99, 18.21, 41.86], [1.09, 0.46, 41.12], [2.99, 18.21, 39.22], [1.09, 0.46, 38.48], [2.99, 18.21, 37.73], [1.09, 16.23, 35.84], [2.99, 18.2, 35.07], [1.08, 0.45, 34.36], [3.02, 18.2, 32.52], [1.09, 0.43, 31.66], [2.99, 18.19, 31.04], [1.08, 12.28, 49.34], [2.98, 14.25, 48.58], [1.08, 16.23, 47.85], [2.98, 14.26, 45.98], [1.08, 16.23, 45.23], [2.99, 14.26, 44.5], [1.09, 12.29, 42.61], [2.99, 14.26, 41.86], [1.09, 16.23, 41.12], [2.99, 14.26, 39.22], [1.09, 16.23, 38.48], [2.99, 14.26, 37.73], [1.09, 12.29, 35.84], [2.98, 14.25, 35.08], [1.08, 16.23, 34.36], [2.96, 14.26, 32.53], [1.08, 16.2, 31.67], [2.98, 14.24, 31.05], [1.08, 8.34, 49.34], [2.98, 10.3, 48.58], [1.08, 12.29, 47.85], [2.98, 10.32, 45.98], [1.08, 12.28, 45.23], [2.99, 10.32, 44.5], [1.09, 8.35, 42.61], [2.99, 10.32, 41.86], [1.09, 12.29, 41.12], [2.99, 10.32, 39.22], [1.09, 12.29, 38.48], [2.99, 10.32, 37.73], [1.09, 8.35, 35.84], [2.99, 10.3, 35.08], [1.08, 12.29, 34.37], [2.98, 10.32, 32.53], [1.09, 12.26, 31.71], [2.98, 10.3, 31.05], [1.08, 4.39, 49.34], [2.98, 6.36, 48.58], [1.08, 8.34, 47.85], [2.98, 6.37, 45.98], [1.08, 8.34, 45.23], [2.99, 6.37, 44.5], [1.09, 4.4, 42.61], [2.99, 6.37, 41.86], [1.09, 8.35, 41.12], [2.99, 6.37, 39.22], [1.09, 8.35, 38.48], [2.99, 6.37, 37.73], [1.09, 4.4, 35.84], [2.99, 6.36, 35.08], [1.09, 8.35, 34.37], [3.01, 6.38, 32.53], [1.09, 8.33, 31.69], [2.99, 6.36, 31.05]], "relaxed_positions_A": [[1.9, 1.1, 6.66], [3.79, 19.72, 8.22], [3.79, 2.19, 9.78], [1.9, 1.1, 12.8], [0.0, 0.0, 14.37], [3.8, 2.19, 15.93], [1.9, 1.1, 18.99], [0.0, 0.0, 20.56], [3.8, 2.19, 22.13], [1.91, 1.1, 25.1], [0.01, 0.01, 26.67], [0.02, 2.18, 28.24], [0.0, 4.38, 6.66], [1.89, 3.28, 8.22], [1.9, 5.48, 9.78], [3.8, 4.38, 12.8], [1.9, 3.29, 14.37], [1.9, 5.48, 15.93], [3.8, 4.38, 18.99], [1.9, 3.29, 20.56], [1.9, 5.48, 22.13], [0.02, 4.4, 25.14], [1.92, 3.28, 26.68], [1.91, 5.45, 28.29], [1.9, 7.67, 6.66], [3.79, 6.57, 8.22], [3.79, 8.77, 9.78], [1.9, 7.67, 12.8], [0.0, 6.57, 14.37], [3.8, 8.77, 15.93], [1.9, 7.67, 18.99], [0.0, 6.57, 20.56], [3.8, 8.77, 22.13], [1.91, 7.67, 25.19], [0.01, 6.56, 26.74], [0.01, 8.76, 28.32], [0.0, 10.96, 6.66], [1.89, 9.85, 8.22], [1.9, 12.05, 9.78], [0.0, 10.96, 12.8], [1.9, 9.86, 14.37], [1.9, 12.05, 15.93], [0.0, 10.96, 18.99], [1.9, 9.86, 20.56], [1.9, 12.05, 22.13], [0.01, 10.96, 25.2], [1.91, 9.86, 26.76], [1.92, 12.07, 28.32], [1.9, 14.24, 6.66], [3.79, 13.14, 8.22], [3.79, 15.34, 9.78], [1.9, 14.25, 12.8], [0.0, 13.15, 14.37], [0.0, 15.34, 15.93], [1.9, 14.25, 18.99], [0.0, 13.15, 20.56], [0.0, 15.34, 22.13], [1.91, 14.24, 25.17], [0.02, 13.17, 26.75], [0.01, 15.38, 28.29], [0.0, 17.53, 6.66], [1.89, 16.43, 8.22], [1.9, 18.63, 9.78], [3.8, 17.53, 12.8], [1.9, 16.44, 14.37], [1.9, 18.63, 15.93], [3.8, 17.53, 18.99], [1.9, 16.44, 20.56], [1.9, 18.63, 22.13], [0.01, 17.52, 25.12], [1.91, 16.46, 26.7], [1.9, 18.65, 28.25], [1.08, 0.44, 49.35], [2.97, 2.4, 48.59], [1.08, 4.39, 47.85], [2.97, 2.42, 45.98], [1.07, 4.38, 45.24], [2.98, 2.42, 44.51], [1.08, 0.45, 42.61], [2.98, 2.42, 41.87], [1.08, 4.39, 41.12], [2.98, 2.42, 39.23], [1.08, 4.39, 38.49], [2.98, 2.42, 37.74], [1.08, 0.45, 35.85], [2.98, 2.42, 35.11], [1.08, 4.4, 34.37], [2.95, 2.42, 32.5], [1.07, 4.39, 31.74], [2.96, 2.42, 31.02], [1.08, 16.22, 49.35], [2.97, 18.18, 48.59], [1.08, 0.44, 47.85], [2.97, 18.2, 45.98], [1.07, 0.44, 45.24], [2.98, 18.2, 44.51], [1.08, 16.23, 42.61], [2.98, 18.2, 41.87], [1.08, 0.45, 41.12], [2.98, 18.2, 39.23], [1.08, 0.45, 38.49], [2.98, 18.2, 37.74], [1.08, 16.23, 35.85], [2.98, 18.2, 35.1], [1.08, 0.45, 34.37], [3.01, 18.19, 32.5], [1.08, 0.44, 31.74], [2.98, 18.2, 31.02], [1.08, 12.27, 49.35], [2.97, 14.24, 48.59], [1.08, 16.22, 47.85], [2.97, 14.25, 45.98], [1.07, 16.22, 45.24], [2.98, 14.25, 44.51], [1.08, 12.28, 42.61], [2.98, 14.25, 41.87], [1.08, 16.23, 41.12], [2.98, 14.25, 39.23], [1.08, 16.23, 38.49], [2.98, 14.25, 37.74], [1.08, 12.28, 35.85], [2.98, 14.25, 35.11], [1.08, 16.23, 34.37], [2.96, 14.25, 32.5], [1.09, 16.22, 31.73], [2.99, 14.25, 31.02], [1.08, 8.33, 49.35], [2.97, 10.29, 48.59], [1.08, 12.28, 47.85], [2.97, 10.31, 45.98], [1.07, 12.27, 45.24], [2.98, 10.31, 44.51], [1.08, 8.34, 42.61], [2.98, 10.31, 41.87], [1.08, 12.28, 41.12], [2.98, 10.31, 39.23], [1.08, 12.28, 38.49], [2.98, 10.31, 37.74], [1.08, 8.34, 35.85], [2.98, 10.31, 35.11], [1.08, 12.28, 34.37], [2.98, 10.31, 32.5], [1.07, 12.28, 31.75], [2.96, 10.31, 31.02], [1.08, 4.38, 49.35], [2.97, 6.35, 48.59], [1.08, 8.33, 47.85], [2.97, 6.36, 45.98], [1.07, 8.33, 45.24], [2.98, 6.36, 44.51], [1.08, 4.39, 42.61], [2.98, 6.36, 41.87], [1.08, 8.34, 41.12], [2.98, 6.36, 39.23], [1.08, 8.34, 38.49], [2.98, 6.36, 37.74], [1.08, 4.39, 35.85], [2.98, 6.36, 35.11], [1.08, 8.34, 34.37], [2.99, 6.37, 32.5], [1.09, 8.34, 31.74], [2.99, 6.36, 31.02]], "largest_force_eV_per_A": 0.017}, "run_times": ["structure search with the learned potential PET-MAD and D3 (162 atoms): 243 s on 16 vCPUs (AMD EPYC).", "r²SCAN+rVV10 potentials and edges of a bulk crystal in our DFT code, 2 runs (3 atoms): 4 to 6 s each on 16 vCPUs (AMD EPYC, Intel Xeon).", "HSE06 band edges of a bulk crystal in our DFT code, 2 runs (3 atoms): 7 to 8 s each on 16 vCPUs (AMD EPYC).", "r²SCAN+rVV10 relaxation of a slab in our DFT code, 3 runs (72 to 162 atoms): 89 to 1,757 s each on 16 vCPUs (Intel Xeon).", "r²SCAN+rVV10 single point of a slab in our DFT code, 3 runs (72 to 162 atoms): 63 to 761 s each on 16 vCPUs (AMD EPYC, Intel Xeon)."]}